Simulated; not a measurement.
{"series": "Adsorption of the β-diketones on TiN(111), with a full layer of O in the places of the next N, and H on one O in three", "what_changes": "the end groups", "about": "These values are gathered from the members' own records, and the series may have further members that aren't given here. A pair of members is compared in the methods that have both. The methods disagree on it if two put it in opposite orders, each by more than any stated margin, and it's otherwise too close to tell if one is within that margin. Signs are counted likewise. A percentage is null where the mean size is within the margin. Agreement between methods doesn't show that they're right.", "quantities": [{"quantity": "adsorption energy, in eV", "methods_and_checks": ["Plane-wave PAW DFT, with one adsorbate in a periodic slab's cell. A learned potential proposed the poses, r²SCAN+rVV10 relaxed the best, and the other functionals took its lowest structure, which they relaxed again on metals and left as it was elsewhere, so another form may be lower in them. Each value is for the lowest structure found in which the adsorbate stays whole, counted from the clean slab and the free adsorbate, and is negative for binding. A member that reacted in every start, or in effect in its lowest structure, is missing. Reactions weren't searched for and no barrier was calculated, so a member with no remark on a lower product may be only metastable too. Members can also differ in their cell, as each one's coverage shows, and unlike surfaces in their slab's thickness and in how fully they're ended."], "members": [{"member": "Hacac", "note": "1.1 per nm²; hydrogen-bonded; its class is unchecked against measurements", "r²SCAN+rVV10": -1.06, "rev-vdW-DF2": -0.96, "vdW-DF2": -0.94}, {"member": "Hhfac", "note": "1.1 per nm²; O bonded to the surface's Ti at 1.90 Å, hydrogen-bonded, with 3 Ti–N bonds of the slab opened; its class is unchecked against measurements", "r²SCAN+rVV10": -1.33, "rev-vdW-DF2": -0.88, "vdW-DF2": -1.55}, {"member": "Hthd", "note": "0.6 per nm²; hydrogen-bonded; its class is unchecked against measurements", "r²SCAN+rVV10": -1.28, "rev-vdW-DF2": -1.12, "vdW-DF2": -1.1}], "agreement": {"margin": 0.05, "all methods": {"on_each_member's_sign": {"agree": 3, "disagree": 0}, "on_each_pair's_order": {"agree": 1, "disagree": 2}}, "rev-vdW-DF2 against r²SCAN+rVV10": {"on_each_member's_sign": {"agree": 3, "disagree": 0}, "on_each_pair's_order": {"agree": 1, "disagree": 1, "too_close_to_tell": 1}, "mean_difference": 0.237, "mean_absolute_difference_as_percent_of_the_mean_size": 19.3, "mean_absolute_difference_in_changes_between_members_as_percent_of_their_mean_size": 129.6}, "vdW-DF2 against r²SCAN+rVV10": {"on_each_member's_sign": {"agree": 3, "disagree": 0}, "on_each_pair's_order": {"agree": 2, "disagree": 0, "too_close_to_tell": 1}, "mean_difference": 0.0267, "mean_absolute_difference_as_percent_of_the_mean_size": 14.2, "mean_absolute_difference_in_changes_between_members_as_percent_of_their_mean_size": 148.1}}}]}